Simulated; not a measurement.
{"formula": "AgCo5S8", "space_group": "F-43m", "property": "magnetic ground state among collinear orders", "method": {"name": "r²SCAN", "program": "dft", "known_error": "On metals of V to Ni other than oxides and halides in our tests, it told rightly whether a magnet has a net moment or is an antiferromagnet in 82 of 96, made strong magnets' net moments 14% too large on average, and gave moments to 13 of 22 that have no magnetic order. Its competing phases and elements may have used one too. Put on one zero, their energies agreed within 0.13 meV per atom in nine of ten, but about one magnetic run in fifty ended in another state."}, "notes": ["The moments are spins alone, and a site's is that within a sphere whose radius is about 0.4 of its atom's shortest bond.", "A label such as Co1 counts that element's sites, in the structure's order.", "The polarisation is averaged over about 0.1 eV.", "In our tests r²SCAN made most magnetic metals' net moments too large, a few by over half. A weak moment can be several times too large, and even a large one may not be real.", "Without a U, r²SCAN can turn an insulating sulfide or selenide with moments into a metal, as r²SCAN did GaV₄S₈ in our tests, though most such metals had no gap in HSE06 either."], "caution": "Some of these results are doubtful; see the notes after them.", "structure": {"cell": {"a": 9.583}, "sites": [["Ag", "4a", 0, 0, 0], ["Co", "4c", 0.25, 0.25, 0.25], ["Co", "16e", 0.6262, 0.6262, 0.6262], ["S", "16e", 0.3865, 0.3865, 0.3865], ["S", "16e", 0.8566, 0.8566, 0.8566]], "relaxed_in": "r²SCAN", "starting_structure": "a guess, made by putting other elements into a known structure and scaling its cell"}, "values": {"magnetic_order": "ferromagnetic", "kind_of_order_is_decided_in_this_method": true, "net_moment_μB_per_formula_unit": 2.0, "magnetisation_T": 0.11, "site_moments_μB": {"Ag": -0.03, "Co1": 2.01}, "spin_polarisation_at_fermi_level_percent": 89, "whole_band_gap_of_the_insulating_spin_eV": 0.62, "list_of_orders": [{"order": "parallel spins", "energy_meV_per_magnetic_atom": 0}, {"order": "spins opposed in 1/4 of the Co1–Co1 pairs at 6.78 Å", "energy_meV_per_magnetic_atom": 26}, {"order": "spins opposed in 2/3 of the Co1–Co1 pairs at 6.78 Å", "energy_meV_per_magnetic_atom": 39}, {"order": "spins opposed in half of the Co1–Co1 pairs at 6.78 Å", "energy_meV_per_magnetic_atom": 49}]}, "ground_state": {"method": "r²SCAN", "program": "dft", "energy_above_hull_meV_per_atom": 20}, "notes_on_the_results": {"notes": ["By their coarse meshes of k-points, the list's energies can be several meV off.", "This is the lowest state found from 24 collinear starts. The list's distances and energies, per magnetic atom, are from rougher runs with fewer k-points, on the structure relaxed from parallel spins. With the full k-points, and relaxed only where that promised a gain, the best other state of short period lies 42 meV per magnetic atom higher. An order that turns over less often, as with two layers up and two down, lies closer to parallel spins, at +27 meV per magnetic atom with the full k-points, but isn't counted as the best other state. The list leaves out the state without moments, which lies at +844. The atoms that count as magnetic here are 1/5 of the Co.", "The Co ions lie on a symmetry axis and, by a rough count from the net moment, may have their d level partly filled. Uniform strains that split it led to no clearly lower state, but no run started from a Jahn–Teller distortion that alternates from ion to ion. So r²SCAN could have missed a gap that needs such a distortion, or an order of the orbitals or charges.", "It is a half-metal, with its gap in the minority spin. The polarisation's average reaches an edge of that gap, so the polarisation isn't a half-metal's 100% in the other spin, and the crystal may only be near one."]}}